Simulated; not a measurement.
{"formula": "Fr2ReCl6", "space_group": "Fm-3m", "property": "magnetic ordering temperature, exchange couplings and magnons", "method": {"name": "r²SCAN+rVV10 fit to collinear orders' energies, with a classical Monte Carlo", "program": "The DFT code and UppASD 6.0.2", "known_error": "On insulators in our tests, it came within a quarter of the measured ordering temperature for 8 of 17, and was mostly too high."}, "notes": ["The couplings are from the energies of collinear orders, with the relaxed crystal held. 8 runs were made, in cells of up to 36 atoms. The k-meshes have 12 to 36 points.", "The Curie–Weiss temperature is much rougher than an ordering temperature, and can have the wrong sign where couplings compete.", "A coupling's neighbours are the number of such pairs that an atom of its first site has, on average.", "With the same couplings, quantum spins S would have mean-field and Curie–Weiss temperatures (S + 1)/S times as large as these classical ones.", "The values leave out spin–orbit coupling.", "The remaining notes are on the crystal's structure and ground state.", "Nearly all the compounds of Fr from which the hull is built are copies of like elements' compounds, so a missing competing phase is likelier than usual.", "Without a U, the gap in r²SCAN+rVV10 of a compound with moments on an open d shell can be several times too narrow.", "With spin–orbit coupling a gap in r²SCAN+rVV10 is usually too narrow, so it needn't be nearer the real one than the gap without.", "The magnetic orders were compared without spin–orbit coupling, which is strong on Re, and can change which is lowest.", "r²SCAN+rVV10 can choose the wrong magnetic order, or give one to a crystal that really has none."], "caution": "Some of these results are doubtful; see the notes after them.", "structure": {"cell": {"a": 10.328}, "sites": [["Fr", "8c", 0.25, 0.25, 0.25], ["Re", "4a", 0, 0, 0], ["Cl", "24e", 0.2295, 0, 0]], "relaxed_in": "r²SCAN+rVV10", "starting_structure": "a guess, made by putting other elements into another crystal's structure, with its cell estimated from like compounds, by learned potentials and a fit to DFT's volumes"}, "values": {"neel_temperature_K": null, "mean_field_temperature_K": 12, "curie_weiss_temperature_K": -35, "model_keeps_the_order": true, "magnon_bandwidth_meV": 4.1, "fastest_magnon_speed_km_per_s": 3.2, "mean_spins_with_what_they_induce_μB": {"Re": 3.0}, "chief_couplings": [{"pair": "Re–Re", "distance_Å": 7.3, "neighbours": 12, "spins": "67% opposed", "J_meV": -0.76}]}, "ground_state": {"method": "r²SCAN+rVV10", "program": "dft", "energy_above_hull_meV_per_atom": 0, "magnetic_order": "antiferromagnetic"}, "notes_on_the_results": {"notes": ["They are fitted to E = −Σ J e·e over pairs of unit vectors, so a positive J favours parallel spins. There is 1 coupling, out to 7.3 Å, which takes in those of longer bonds. The fit misses the energies by 0.01 meV per spin, where those energies span 6.1 meV per spin.", "All of one atom's couplings add up to: Re +3.04 meV. In such a sum each counts as positive where it favours this order. In the model, parallel spins lie 6.1 meV per spin above this order, with the structure held.", "In the model this order is stable against every small turn, so no spiral, canting or other order lies lower.", "In a classical Monte Carlo (UppASD) it orders at 3.9 K, against 12 K in mean field. In two directions or three the order has next to no stiffness against a slow twist, since its couplings are weak there, or cancel. The Monte Carlo's figure then rests on what little holds the order together, and on the shape of the sample that was simulated, so it isn't given as a value. Whether and where the real crystal orders would also depend on quantum fluctuations and on the anisotropy, which is left out.", "The magnons are from linear spin-wave theory without anisotropy. The long waves' speed in the slowest direction couldn't be settled."]}, "run_times": {"this_property": ["r²SCAN+rVV10 single point, 4 runs (18 atoms, spin-polarised): from 64 s (36 k-points) to 2.1 min (25 k-points) on 4 vCPUs (Intel Xeon), summing to 6.2 min.", "r²SCAN+rVV10 single point, 4 runs (36 atoms, spin-polarised): from 54 s to 95 s (both of those: 16 k-points) on 16 vCPUs (Intel Xeon), summing to 5.3 min.", "UppASD, classical Heisenberg Monte Carlo temperature scan with the model's ground state and spin waves (2 spins and 12 couplings per cell, supercells of some thousands of spins): 21 s on 16 vCPUs (Intel Xeon).", "Together these used 1.9 vCPU-hours."]}}